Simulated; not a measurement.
{"title": "Electromigration barriers: the Mo vacancy in Mo3Al", "crystal": {"formula": "Mo3Al", "structure": "A15", "space group": "Pm-3n (223)", "r²SCAN conventional cell's edges in Å, and its angles": [4.946, 4.946, 4.946, 90.0, 90.0, 90.0]}, "method": "Plane-wave PAW DFT in our DFT code, in a periodic cell of 128 sites, at the perfect crystal's lattice at 0 K, with no spin–orbit coupling or zero-point energy. The learned potential PET-MAD proposed the starting structures, and gives none of the values. Structures and vibrations are r²SCAN's, without spin, with 0.25 eV of Gaussian smearing and k-points about 0.22 Å⁻¹ apart. Energies are single points on an interpolated mesh that is three times as fine, extrapolated from 0.15 eV of smearing to none, each with a search for lower electronic and magnetic states at 0.32 Å⁻¹. PBEsol and RPBE take those structures, scaled to their own volumes of the crystal. The smooth cutoff's middle is 450 eV in r²SCAN and 360 eV in the others. Each energy is corrected to zero pressure, by r²SCAN's stress and bulk modulus.", "lab_check": "This method missed its lab check. The main method differed from the measured values of 12 energies of vacancies' formation and migration by 12% on average; 5 elements' activation energies of self-diffusion by 3% on average; 5 elements' diffusion coefficients at high temperatures by a factor of 6.9 on average (all too low); 7 tracers' activation energies in compounds by 27% on average (5 too high); and 4 tracers' diffusion coefficients in compounds by a factor of 110 on average (all too low). Those are in Al, Co, Cu, Mo, MoSi2, Ni2Si, Ni3Al, NiAl, TiAl and W, and we found no firm value for Ru, Rh or Ir. Only the compounds' tracers were outside our limits. Compounds were taken as exactly stoichiometric, though a slight excess of one element can move their energies by more than these misses.", "our_tests": "In r²SCAN, in five or six crystals of high symmetry, cells of over twice the size moved 24 single defects' formation energies by 2% on average (0.13 eV at most), and 10 vacancies' barriers by 2% (0.08 eV). One of those cells' 9 searches for an interstitial missed its lowest form, by 0.2 eV. Denser k-points moved such energies by under 1% on average, and prefactors by up to threefold. A second search, on another potential, repeated 20 of 20 defects' barriers, and VASP's single points differed on 13 by under 1% on average (0.04 eV at most). A search can still miss a lower form or route. ", "about": "As this defect travels it carries 1 Mo atom the other way. A migration barrier is the highest saddle of the lowest route found on which the defect advances without end, over the lowest form that has the same atoms, which needn't lie on that route. How much it carries depends on its number too, so the activation energy adds its formation energy, with atoms taken from or given to the bulk. That is an effective energy at 300 °C, with the chemical potentials that the bulk's single defects set at the exact composition. Rates are from classical harmonic transition-state theory, with the forms in equilibrium with each other, and are poor for barriers under about 0.15 eV. All methods use r²SCAN's vibrations of all the free atoms, in which any mode under 1.0 THz counts as that, but for a saddle's unstable one. Diffusion is that of a walk on the listed hops. A hop with no prefactor of its own takes that of r²SCAN's limiting one, and a form with no vibrations of its own takes the entropy of r²SCAN's lowest. The walk's count of parallel paths can be threefold off. The temperatures stand for a working chip, an accelerated test and the hottest step in making its wiring, at zero pressure. The current's force isn't calculated here. Lengths are in Å, volumes in Å³, charges in e and moments in μB. Bader charges are rough, and are left out where the program found their basins unstable.", "search": {"about": "The potential tried hops of near atoms of either element into an empty site, and of two in a chain where one alone fell back. The defect had to stay within about 5 Å across, with at most three further misplaced atoms or empty sites. It sought no saddle over 7 eV. r²SCAN screened the likely hops by single points, and refined the lowest routes by climbing-image elastic bands.", "on the potential": {"forms": 16, "elastic bands": 36}, "in r²SCAN": {"single points": 3, "relaxations": 1, "elastic bands": 1}}, "effective formation energy of its lowest form, eV": {"r²SCAN": 3.27, "PBEsol": 3.26, "RPBE": 2.96, "spread": "0.31 eV, or 10% of their mean size"}, "supercell": [[9.8923, 9.8923, 0.0], [9.8923, 0.0, 9.8923], [9.8923, -9.8923, 0.0]], "perfect crystal, in r²SCAN": {"Al": {"mean Bader charge": 1.18, "mean Bader volume": 8.3}, "Mo": {"mean Bader charge": -0.39, "mean Bader volume": 17.4}}, "forms, with energies over each method's lowest": [{"form": 1, "energy, eV": {"r²SCAN": 0.0, "PBEsol": 0.0, "RPBE": 0.0}, "in r²SCAN": {"parts": [{"part": "Mo vacancy", "neighbours": {"Mo": "2 at 2.39, 8 at 3.06", "Al": "4 at 2.70"}, "neighbours in the perfect cell": {"Mo": "2 at 2.47, 8 at 3.03", "Al": "4 at 2.76"}, "neighbours' mean Bader charges": {"Mo": -0.46, "Al": 1.0}}], "structure": {"elements, in order": "Al32Mo95", "positions": [[0.0485, -0.0001, 0.0468], [12.317, -7.4662, 2.473], [4.9445, -4.9473, -0.0003], [7.402, -2.4675, 2.473], [4.9472, 0.0001, 0.0109], [7.402, 2.4675, 2.4731], [4.9469, 0.0001, 4.9349], [17.313, -7.4189, 7.418], [4.9447, 4.9475, -0.0003], [17.3107, -2.4619, 2.473], [9.8925, -4.9443, -0.0003], [12.3707, -2.4744, 2.473], [9.8924, -4.9443, 4.9464], [12.3652, -2.4733, 7.4174], [9.8871, 0.0, -0.0015], [12.3706, 2.4746, 2.4731], [9.8869, 0.0, 4.9475], [12.3652, 2.4734, 7.4175], [9.8925, 4.9442, -0.0004], [12.3169, 7.4664, 2.4731], [9.8924, 4.9443, 4.9466], [22.2575, -2.4734, 7.4211], [14.8369, -4.9448, 4.9464], [17.313, -2.4734, 7.4204], [14.8557, 0.0001, 0.0055], [17.3106, 2.462, 2.4731], [14.8556, 0.0001, 4.9405], [17.3131, 2.4734, 7.4204], [14.8369, 4.9451, 4.9465], [17.3131, 7.419, 7.418], [19.833, 0.0, 4.899], [22.2574, 2.4735, 7.421], [3.6257, 0.0001, 2.4724], [9.8621, -7.3921, 1.2385], [19.7545, 2.5003, 3.7075], [12.3632, -6.1846, 0.0099], [2.5034, 1.2345, -0.0272], [16.0728, 4.9438, 2.473], [8.6544, -4.9405, 2.473], [4.9247, -2.4793, 1.2397], [14.817, 7.413, 3.7064], [7.4114, -1.2367, 0.0052], [7.4172, -3.7102, 0.0021], [6.1258, 0.0, 2.4731], [8.6477, 0.0, 2.473], [4.9248, 2.4794, 1.2397], [14.8171, -7.4128, 3.7065], [7.4173, 3.7102, 0.0021], [7.4115, 1.2367, 0.0053], [25.9694, 0.0, 7.4168], [8.6629, 0.0001, 7.4341], [14.8391, -7.4216, 6.1826], [24.7326, 2.4711, 8.6552], [17.3095, -6.1821, 4.9441], [7.4113, 1.2367, 4.9409], [16.0728, -4.9437, 2.4731], [8.6544, 4.9405, 2.4731], [14.8464, -2.4678, 1.2363], [14.8463, -2.4678, 3.7097], [17.3329, -1.2333, -0.0063], [7.4186, 6.1829, 0.0025], [11.1291, -4.9421, 2.473], [13.5947, -4.961, 2.473], [9.8901, -2.4697, 1.2378], [9.8901, -2.4697, 3.7081], [12.3676, -1.2351, 0.0032], [12.3646, -3.711, -0.0009], [21.0211, 4.9462, 7.4191], [13.6013, -4.9461, 7.4192], [9.8931, -2.4739, 6.1839], [19.7869, 7.4291, 8.6576], [12.3675, -1.2351, 4.9427], [12.3645, -3.7109, 4.9469], [11.1289, 0.0, 2.4731], [13.6101, 0.0001, 2.473], [9.8901, 2.4697, 1.238], [9.8901, 2.4697, 3.7084], [12.3646, 3.711, -0.0008], [12.3676, 1.2352, 0.0033], [11.1286, 0.0001, 7.4151], [13.6033, 0.0001, 7.4135], [9.893, 2.474, 6.1842], [19.7869, -7.4291, 8.6577], [12.3646, 3.7111, 4.9471], [12.3675, 1.2353, 4.9428], [11.129, 4.9422, 2.4731], [13.5947, 4.9612, 2.4731], [9.8621, 7.3917, 1.2385], [19.7544, -2.5005, 3.7077], [2.5033, -1.2345, -0.0271], [12.363, 6.1846, 0.01], [21.0211, -4.9461, 7.4192], [13.6014, 4.9462, 7.4192], [19.7869, -2.463, 6.1807], [19.7854, -2.4739, 8.6543], [22.2878, -1.2345, 4.9737], [12.3629, 6.1847, 4.9361], [16.0749, -4.9461, 7.4192], [18.5484, -4.9461, 7.4193], [14.8404, -2.4708, 6.1832], [14.8391, -2.4705, 8.6558], [17.3328, -1.2333, 4.9524], [17.3108, -3.7094, 4.9436], [16.132, 0.0, 2.473], [18.6321, 0.0003, 2.4728], [14.8463, 2.4679, 1.2364], [14.8462, 2.4679, 3.7098], [7.4185, -6.1828, 0.0025], [17.333, 1.2334, -0.0063], [16.0772, 0.0, 7.4214], [18.5552, 0.0, 7.4043], [14.8404, 2.4711, 6.1833], [14.8392, 2.4707, 8.6559], [17.3108, 3.7096, 4.9437], [17.3329, 1.2335, 4.9525], [16.075, 4.9462, 7.4192], [18.5485, 4.9462, 7.4192], [14.8391, 7.4219, 6.1825], [24.7327, -2.4709, 8.6551], [7.4113, -1.2366, 4.9408], [17.3096, 6.1822, 4.944], [21.0209, 0.0, 7.4231], [23.4956, 0.0, 7.4248], [19.7869, 2.4631, 6.1807], [19.7854, 2.4739, 8.6544], [12.363, -6.1846, 4.9361], [22.2876, 1.2346, 4.9734]]}}}], "hops, with energies likewise": [{"hop": 1, "from form": 1, "to form": 1, "moves": ["Mo goes 2.31 Å along about ⟨100⟩, from Mo's site to Mo's site"], "saddle, eV": {"r²SCAN": 1.51, "PBEsol": 1.54, "RPBE": 1.42}, "r²SCAN Vineyard prefactor from form 1, THz": 18.0}], "directions": {"in any direction": {"the hops in one period of r²SCAN's route, each in some orientation and sense": [1, 1], "limiting hop": {"r²SCAN": 1, "PBEsol": 1, "RPBE": 1}, "migration barrier, eV": {"r²SCAN": 1.51, "PBEsol": 1.54, "RPBE": 1.42, "spread": "0.12 eV, or 8% of their mean size"}, "activation energy, with its formation, eV": {"r²SCAN": 4.78, "PBEsol": 4.8, "RPBE": 4.38, "spread": "0.42 eV, or 9% of their mean size"}, "r²SCAN migration volume": -0.9, "rates": {"r²SCAN unstable mode, i THz": 3.0, "r²SCAN Vineyard prefactor from form 1, in the fixed cell, THz": 18.0, "prefactor with thermal expansion, as used, THz": 13.0, "log10 of the passages over one such saddle each way, per second, over the number of defects in the lowest form": {"100 °C": {"r²SCAN": -7.3, "PBEsol": -7.7, "RPBE": -6.1, "spread": 1.6}, "300 °C": {"r²SCAN": -0.2, "PBEsol": -0.4, "RPBE": 0.6, "spread": 1.0}, "400 °C": {"r²SCAN": 1.8, "PBEsol": 1.6, "RPBE": 2.5, "spread": 0.9}}}, "log10 of the defect's own diffusion coefficient at 300 °C, in cm²/s": {"r²SCAN": -15.8, "PBEsol": -16.1, "RPBE": -15.1}, "limiting saddle, in r²SCAN": {"moving atoms": [{"element": "Mo", "off the straight line": 0.0, "neighbours": {"Al": "2 at 2.56", "Mo": "4 at 2.83"}, "Bader charge": -0.32, "Bader volume": 21.2}], "structure": {"elements, in order": "Al32Mo95", "positions": [[0.0516, 0.0, 0.0483], [12.3654, -7.331, 2.4731], [4.9466, -4.9442, 0.0021], [7.3916, -2.4598, 2.4731], [4.8946, 0.0, 0.0483], [7.3916, 2.4598, 2.4731], [4.8946, 0.0, 4.898], [17.3116, -7.4175, 7.4193], [4.9466, 4.9442, 0.0021], [17.3392, -2.4597, 2.4731], [9.8919, -4.9481, 0.0021], [12.3654, -2.4521, 2.4731], [9.8919, -4.9481, 4.9441], [12.3654, -2.4731, 7.404], [9.8689, 0.0, 0.0075], [12.3654, 2.4521, 2.4731], [9.869, 0.0, 4.9388], [12.3654, 2.4731, 7.404], [9.8919, 4.9481, 0.0021], [12.3654, 7.3309, 2.4731], [9.8919, 4.9481, 4.9441], [22.2577, -2.4731, 7.4345], [14.8388, -4.9481, 4.9441], [17.3115, -2.4748, 7.4193], [14.8618, 0.0, 0.0075], [17.3392, 2.4598, 2.4731], [14.8618, 0.0, 4.9387], [17.3116, 2.4748, 7.4193], [14.8389, 4.9481, 4.9441], [17.3115, 7.4175, 7.4193], [19.8362, 0.0, 4.898], [22.2577, 2.4731, 7.4345], [2.473, -0.0001, 2.4729], [9.9139, -7.4196, 1.236], [19.8061, 2.4727, 3.7102], [12.3654, -6.1694, -0.0181], [2.4731, 1.2591, -0.0631], [16.0707, 4.9456, 2.4731], [8.6602, -4.9456, 2.4731], [4.9246, -2.4727, 1.236], [14.817, 7.4196, 3.7102], [7.385, -1.233, -0.0065], [7.4146, -3.7101, 0.004], [6.0609, 0.0, 2.4732], [8.5873, 0.0, 2.4731], [4.9246, 2.4727, 1.236], [14.817, -7.4196, 3.7102], [7.4146, 3.7101, 0.004], [7.385, 1.233, -0.0065], [25.9616, 0.0, 7.4118], [8.6615, 0.0, 7.4267], [14.8383, -7.4247, 6.1882], [24.7358, 2.4705, 8.6598], [17.3069, -6.1822, 4.9423], [7.385, 1.2331, 4.9527], [16.0706, -4.9456, 2.4731], [8.6601, 4.9456, 2.4731], [14.8557, -2.4651, 1.2389], [14.8557, -2.4651, 3.7073], [17.3458, -1.233, -0.0065], [7.4239, 6.1822, 0.004], [11.1283, -4.9148, 2.4731], [13.6025, -4.9148, 2.4731], [9.8751, -2.4651, 1.2389], [9.8751, -2.4651, 3.7073], [12.3654, -1.2307, 0.0048], [12.3654, -3.7034, 0.0033], [21.0203, 4.9461, 7.4192], [13.6028, -4.9462, 7.4192], [9.8873, -2.4704, 6.1787], [19.7848, 7.4247, 8.6503], [12.3654, -1.2307, 4.9414], [12.3654, -3.7034, 4.9429], [11.1174, 0.0, 2.4731], [13.6134, 0.0, 2.4731], [9.8751, 2.4651, 1.2389], [9.8751, 2.4651, 3.7073], [12.3654, 3.7034, 0.0033], [12.3654, 1.2307, 0.0048], [11.1253, 0.0, 7.4097], [13.6055, 0.0, 7.4097], [9.8873, 2.4705, 6.1787], [19.7848, -7.4247, 8.6503], [12.3654, 3.7034, 4.9429], [12.3654, 1.2307, 4.9414], [11.1282, 4.9148, 2.4731], [13.6026, 4.9148, 2.4731], [9.9139, 7.4196, 1.236], [19.8062, -2.4727, 3.7102], [2.4731, -1.2591, -0.0631], [12.3654, 6.1694, -0.0181], [21.0203, -4.9461, 7.4192], [13.6028, 4.9462, 7.4192], [19.7848, -2.4676, 6.1882], [19.7796, -2.4704, 8.6598], [22.2577, -1.259, 5.0092], [12.3654, 6.1694, 4.9642], [16.0749, -4.9462, 7.4192], [18.5482, -4.9461, 7.4193], [14.8435, -2.4705, 6.1787], [14.8383, -2.4676, 8.6503], [17.3458, -1.233, 4.9527], [17.3162, -3.7101, 4.9423], [16.1435, 0.0, 2.4731], [18.6701, 0.0, 2.4731], [14.8557, 2.4651, 1.2389], [14.8557, 2.4651, 3.7073], [7.4239, -6.1822, 0.004], [17.3458, 1.233, -0.0065], [16.0693, 0.0, 7.4267], [18.5538, 0.0, 7.4118], [14.8435, 2.4704, 6.1787], [14.8383, 2.4676, 8.6503], [17.3162, 3.7101, 4.9423], [17.3458, 1.233, 4.9527], [16.0749, 4.9462, 7.4192], [18.5482, 4.9462, 7.4193], [14.8383, 7.4247, 6.1882], [24.7358, -2.4704, 8.6598], [7.385, -1.233, 4.9527], [17.3069, 6.1822, 4.9423], [21.0176, 0.0, 7.4288], [23.4978, 0.0, 7.4288], [19.7848, 2.4676, 6.1882], [19.7796, 2.4704, 8.6598], [12.3654, -6.1694, 4.9642], [22.2577, 1.259, 5.0092]]}}}}, "for reference, copper's vacancy, calculated alike": {"migration barrier, eV": {"r²SCAN": 0.81, "PBEsol": 0.82, "RPBE": 0.69}, "activation energy, with its formation, eV": {"r²SCAN": 1.96, "PBEsol": 2.07, "RPBE": 1.68}}, "run_times": ["r²SCAN relaxation of the crystal, and its stresses in each functional, in our DFT code (8 atoms): 27 s on 16 vCPUs (AMD EPYC).", "r²SCAN relaxation in our DFT code (128 atoms): 14 s on 16 vCPUs (AMD EPYC).", "r²SCAN single point, with a search for lower electronic states, in our DFT code, 2 runs (127 to 128 atoms): 438 to 738 s each on 16 vCPUs (AMD EPYC).", "PBEsol single point, with a search for lower electronic states, in our DFT code, 2 runs (127 to 128 atoms): 16 s each on one H200.", "RPBE single point, with a search for lower electronic states, in our DFT code, 2 runs (127 to 128 atoms): 19 to 26 s each on one H200.", "r²SCAN vibrations in our DFT code, 4 runs (127 to 128 atoms): 17 to 200 s each on one H200.", "search for forms and paths on a learned potential (127 atoms): 632 s on 16 vCPUs (AMD EPYC).", "r²SCAN single points on proposed structures in our DFT code (127 atoms): 207 s on 16 vCPUs (AMD EPYC).", "r²SCAN relaxation in our DFT code (127 atoms): 10 s on one H200.", "r²SCAN climbing-image elastic band in our DFT code (127 atoms): 486 s on 16 vCPUs (AMD EPYC).", "r²SCAN single point, with a search for lower electronic states, in our DFT code (127 atoms): 25 s on one H200.", "PBEsol single point, with a search for lower electronic states, in our DFT code (127 atoms): 326 s on 16 vCPUs (AMD EPYC).", "RPBE single point, with a search for lower electronic states, in our DFT code (127 atoms): 235 s on 16 vCPUs (AMD EPYC)."]}